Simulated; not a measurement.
{"formula": "LaIrF7", "space_group": "P2_1/c", "property": "phonon spectrum", "method": {"name": "harmonic phonons by finite displacements in r²SCAN", "program": "The DFT code for the forces and phonopy 4.13 for the interpolation, with our own scripts for the force constants and sums", "known_error": "In our tests of r²SCAN on magnetic insulators, mostly with a U, the highest optical frequency at Γ, without any longitudinal shift, was typically 1% from the measured one and at worst 35% (17 crystals), and the entropy, which lacks the spins' part, up to 22% too low (4)."}, "notes": ["The force constants are from frozen waves at 8 distinct wavevectors, on a superlattice that is at least 11 Å across.", "The LO–TO splitting is from Born charges and ε∞ found by perturbation theory with PBEsol+U, on the crystal as relaxed in PBEsol+U, with a U of 2.5 eV on Ir, so the longitudinal modes and the highest frequency are less sure than the rest.", "The sums over the modes are given whether or not the crystal survives to each temperature, and leave out anharmonicity, thermal expansion and the spins' part.", "An instability between the calculated wavevectors could be missed, as could a weak one to a uniform strain.", "The Debye temperature is that of a Debye spectrum with the same mean frequency, and can lie far from the usual one, which rests on the sound waves.", "The dispersion's lines are in the reciprocal axes of the conventional cell, and run from Γ up to the wave that doubles the primitive cell. A point with * is interpolated, which is least sure for the lowest branches, and can make a real mode imaginary. At ζ = 0 the longitudinal modes have their shift for that direction. Only the lowest and the highest modes are listed, and … stands for the rest.", "Wavevectors q are in the reciprocal axes of the conventional cell.", "The values leave out spin–orbit coupling.", "The remaining notes are on the crystal's structure and ground state.", "With spin–orbit coupling a gap in r²SCAN is usually too narrow, so it needn't be nearer the real one than the gap without.", "The magnetic orders were compared without spin–orbit coupling, which is strong on Ir, and can change which is lowest.", "r²SCAN can choose the wrong magnetic order, or give one to a crystal that really has none."], "caution": "The crystal's structure or ground state is in some doubt; see the notes after the results.", "values": {"has_imaginary_modes": false, "highest_frequency_cm-1": 654, "optical_frequencies_at_gamma_cm-1": [54, 56, 58, 62, 62, 67, 70, 72, 73, 74, 76, 78, 88, 93, 93, 94, 96, 99, 100, 114, 117, 121, 122, 126, 127, 129, 130, 132, 132, 138, 145, 148, 148, 152, 156, 171, 180, 182, 183, 184, 186, 193, 193, 194, 206, 208, 209, 210, 212, 215, 215, 216, 224, 228, 229, 235, 238, 238, 239, 240, 242, 246, 250, 252, 253, 260, 260, 260, 262, 264, 268, 270, 275, 287, 288, 289, 289, 333, 333, 397, 410, 523, 524, 535, 538, 546, 548, 551, 553, 559, 559, 563, 566, 567, 570, 578, 580, 581, 621, 626, 632, 638, 639, 647, 653], "frequencies_at_zone_boundary_cm-1": {"q = (1/2, 0, 0)": [26, 29, 39, 43, 51, 54, 63, 69, 70, 71, 74, 75, 82, 83, 84, 84, 86, 90, 95, 95, 100, 104, 109, 110, 115, 117, 120, 122, 131, 131, 134, 137, 139, 146, 146, 153, 154, 156, 172, 179, 186, 186, 187, 189, 190, 190, 195, 201, 206, 210, 214, 217, 219, 220, 222, 225, 226, 232, 233, 234, 237, 239, 244, 246, 249, 250, 252, 253, 254, 256, 259, 260, 264, 270, 274, 274, 285, 288, 289, 295, 333, 333, 401, 424, 523, 525, 536, 538, 552, 553, 554, 559, 560, 561, 566, 567, 569, 576, 578, 580, 619, 624, 626, 627, 644, 645, 647, 648], "q = (0, 0, 1/2)": [37, 37, 43, 43, 50, 50, 60, 60, 67, 67, 72, 72, 79, 79, 80, 80, 89, 89, 95, 95, 101, 101, 109, 109, 122, 122, 125, 125, 130, 130, 132, 132, 143, 143, 150, 150, 154, 154, 180, 180, 186, 186, 188, 188, 193, 193, 205, 205, 211, 211, 213, 213, 217, 217, 223, 223, 228, 228, 238, 238, 240, 240, 244, 244, 249, 249, 251, 251, 257, 257, 260, 260, 268, 268, 273, 273, 288, 288, 291, 291, 333, 333, 403, 403, 532, 532, 535, 535, 548, 548, 551, 551, 562, 562, 565, 565, 575, 575, 580, 580, 624, 624, 629, 629, 639, 639, 651, 651], "q = (1/2, 1/2, 0)": [37, 37, 54, 54, 59, 59, 65, 65, 73, 73, 78, 78, 80, 80, 92, 92, 94, 94, 97, 97, 109, 109, 112, 112, 119, 119, 123, 123, 124, 124, 127, 127, 138, 138, 144, 144, 158, 158, 161, 161, 171, 171, 172, 172, 191, 191, 198, 198, 209, 209, 213, 213, 218, 218, 222, 222, 224, 224, 235, 235, 242, 242, 244, 244, 253, 253, 257, 257, 259, 259, 261, 261, 267, 267, 270, 270, 291, 291, 296, 296, 374, 374, 379, 379, 524, 524, 539, 539, 548, 548, 557, 557, 559, 559, 567, 567, 571, 571, 580, 580, 610, 610, 634, 634, 640, 640, 642, 642], "q = (1/2, 0, 1/2)": [45, 45, 48, 48, 58, 58, 62, 62, 64, 64, 70, 70, 76, 76, 82, 82, 87, 87, 93, 93, 104, 104, 114, 114, 117, 117, 124, 124, 131, 131, 134, 134, 143, 143, 149, 149, 156, 156, 179, 179, 184, 184, 188, 188, 190, 190, 198, 198, 206, 206, 215, 215, 217, 217, 223, 223, 228, 228, 237, 237, 239, 239, 246, 246, 249, 249, 254, 254, 256, 256, 259, 259, 266, 266, 274, 274, 286, 286, 292, 292, 333, 333, 411, 411, 532, 532, 535, 535, 549, 549, 555, 555, 562, 562, 565, 565, 574, 574, 580, 580, 623, 623, 629, 629, 643, 643, 649, 649], "q = (1/2, 1/2, 1/2)": [45, 45, 51, 51, 62, 62, 68, 68, 73, 73, 74, 74, 79, 79, 82, 82, 96, 96, 98, 98, 113, 113, 115, 115, 117, 117, 119, 119, 128, 128, 129, 129, 135, 135, 144, 144, 160, 160, 162, 162, 171, 171, 172, 172, 193, 193, 198, 198, 205, 205, 213, 213, 218, 218, 223, 223, 229, 229, 230, 230, 241, 241, 244, 244, 253, 253, 256, 256, 260, 260, 260, 260, 268, 268, 272, 272, 292, 292, 295, 295, 376, 376, 376, 376, 532, 532, 533, 533, 551, 551, 553, 553, 561, 561, 563, 563, 575, 575, 580, 580, 621, 621, 625, 625, 636, 636, 644, 644], "q = (0, 1/2, 0)": [48, 48, 54, 54, 60, 60, 70, 70, 74, 74, 82, 82, 84, 84, 86, 86, 90, 90, 103, 103, 104, 104, 108, 108, 115, 115, 122, 122, 127, 127, 129, 129, 138, 138, 146, 146, 157, 157, 161, 161, 168, 168, 176, 176, 193, 193, 196, 196, 209, 209, 210, 210, 219, 219, 223, 223, 230, 230, 235, 235, 238, 238, 242, 242, 249, 249, 255, 255, 260, 260, 261, 261, 268, 268, 271, 271, 291, 291, 296, 296, 376, 376, 377, 377, 524, 524, 541, 541, 553, 553, 558, 558, 562, 562, 564, 564, 572, 572, 580, 580, 620, 620, 626, 626, 636, 636, 643, 643], "q = (0, 1/2, 1/2)": [54, 54, 56, 56, 60, 60, 66, 66, 73, 73, 74, 74, 79, 79, 85, 85, 99, 99, 99, 99, 108, 108, 113, 113, 118, 118, 121, 121, 126, 126, 126, 126, 140, 140, 143, 143, 156, 156, 163, 163, 169, 169, 176, 176, 193, 193, 194, 194, 211, 211, 212, 212, 219, 219, 221, 221, 228, 228, 236, 236, 238, 238, 240, 240, 252, 252, 255, 255, 259, 259, 261, 261, 270, 270, 271, 271, 292, 292, 295, 295, 375, 375, 377, 377, 533, 533, 533, 533, 554, 554, 556, 556, 561, 561, 563, 563, 574, 574, 579, 579, 621, 621, 623, 623, 639, 639, 641, 641]}, "dispersion_cm-1": {"(ζ, 0, 0)": {"ζ = 0": [0, 0, 0, 54, 56, 58, 62, 62, 67, 70, 72, 73, 74, 76, 78, 89, 93, "…", 638, 639, 644, 647, 653], "ζ = 1/4*": [16, 17, 44, 52, 54, 55, 60, 62, 68, 70, 70, 73, 73, 79, 86, "…", 628, 643, 643, 648, 652], "ζ = 1/2": [26, 29, 39, 43, 51, 54, 63, 69, 70, 71, 74, 75, 81, 83, 84, "…", 627, 644, 645, 647, 648]}, "(0, ζ, 0)": {"ζ = 0": [0, 0, 0, 54, 56, 58, 62, 63, 67, 70, 72, 73, 74, 76, 78, 88, 93, 93, "…", 632, 638, 641, 649, 653], "ζ = 1/4*": [27, 44, 47, 53, 55, 62, 63, 67, 68, 74, 74, 79, 81, 82, 83, "…", 633, 635, 636, 640, 653], "ζ = 1/2": [48, 48, 54, 54, 60, 60, 70, 70, 74, 74, 82, 82, 84, 84, 86, 86, 90, 90, 103, 103, 104, 104, 108, 108, 115, 115, 122, 122, 127, 127, "…", 580, 580, 620, 620, 626, 626, 636, 636, 643, 643]}, "(0, 0, ζ)": {"ζ = 0": [0, 0, 0, 54, 56, 58, 62, 62, 67, 70, 72, 73, 74, 76, 78, 88, 93, "…", 637, 638, 639, 647, 653], "ζ = 1/4*": [19, 22, 27, 52, 57, 58, 58, 61, 67, 68, 70, 73, 75, 78, 80, "…", 635, 637, 640, 649, 653], "ζ = 1/2": [37, 37, 43, 43, 50, 50, 60, 60, 67, 67, 72, 72, 79, 79, 80, 80, 89, 89, 95, 95, 101, 101, 109, 109, 121, 121, 125, 125, 130, 130, "…", 580, 580, 624, 624, 629, 629, 639, 639, 651, 651]}}, "density_of_states": {"bin_width_cm-1": 40, "percent_of_modes": [1, 11, 12, 11, 9, 13, 14, 4, 1, 2, 1, 0, 0, 8, 7, 5, 2]}, "mean_frequency_cm-1": 268, "mean_frequency_by_element_cm-1": {"La": 143, "Ir": 196, "F": 296}, "debye_temperature_of_the_mean_frequency_K": 514, "widest_gap_cm-1": 87, "branch_groups": [{"branches": 76, "range_cm-1": [0, 275], "kinetic_energy_percent": {"F": 72, "La": 15, "Ir": 12}}, {"branches": 4, "range_cm-1": [285, 298], "kinetic_energy_percent": {"F": 83, "Ir": 14}}, {"branches": 4, "range_cm-1": [333, 436], "kinetic_energy_percent": {"F": 94}}, {"branches": 16, "range_cm-1": [523, 581], "kinetic_energy_percent": {"F": 90, "Ir": 10}}, {"branches": 8, "range_cm-1": [610, 654], "kinetic_energy_percent": {"F": 95}}], "zero_point_energy_meV_per_atom": 49.8, "vibrational_free_energy_meV_per_atom": {"50 K": 49, "100 K": 46, "200 K": 32, "298 K": 8, "600 K": -104, "1000 K": -310}, "vibrational_entropy_J_per_K_mol_atoms": {"50 K": 2.9, "100 K": 8.8, "200 K": 19.3, "298 K": 27.1, "600 K": 42.9, "1000 K": 55.3}, "isochoric_heat_capacity_J_per_K_mol_atoms": {"50 K": 5.5, "100 K": 11.8, "200 K": 18.2, "298 K": 21.0, "600 K": 23.8, "1000 K": 24.5}, "isochoric_specific_heat_at_298_K_J_per_g_K": 0.408, "mean_on_site_force_constant_N_per_m": {"La": 213, "Ir": 811, "F": 137}, "rms_displacement_along_one_axis_at_298_K_Å": {"La": 0.085, "Ir": 0.083, "F": 0.137}, "rms_displacement_along_one_axis_at_0_K_Å": {"La": 0.034, "Ir": 0.03, "F": 0.069}, "rms_displacement_by_axis_at_298_K_Å": {"La": {"a": 0.081, "b": 0.088, "c": 0.085}, "Ir": {"a": 0.086, "b": 0.087, "c": 0.079}, "F": {"a": 0.138, "b": 0.142, "c": 0.134}}}, "structure": {"cell": {"a": 9.299, "b": 5.6, "c": 12.555, "beta": 118.55}, "sites": [["La", "4e", 0.1906, 0.2463, 0.2663], ["Ir", "4e", 0.2725, 0.7454, 0.0429], ["F", "4e", 0.0379, 0.7424, 0.9513], ["F", "4e", 0.0395, 0.6046, 0.7323], ["F", "4e", 0.2575, 0.5566, 0.1699], ["F", "4e", 0.2683, 0.0301, 0.1267], ["F", "4e", 0.2901, 0.5617, 0.4178], ["F", "4e", 0.2814, 0.0433, 0.4625], ["F", "4e", 0.4927, 0.2342, 0.3639]], "relaxed_in": "r²SCAN", "starting_structure": "a guess, made by putting other elements into another crystal's structure, and relaxing or resizing it with learned potentials"}, "ground_state": {"method": "r²SCAN", "program": "dft", "energy_above_hull_meV_per_atom": 0, "magnetic_order": "antiferromagnetic", "kind_of_order_is_decided_in_this_method": false}, "notes_on_the_results": {"notes": ["The optical frequencies at Γ are without the shift of the longitudinal modes, which takes none above the highest.", "The zone's boundary is listed only where a wave doubles the cell. The softest mode there has 41% of its kinetic energy on Ir, 31% on La and 28% on F, and moves the atoms mostly along b. F moves furthest.", "The forces are those of its calculated antiferromagnetic order at 0 K.", "The remaining notes are on the crystal's structure and ground state.", "The magnetic order is undecided, since the lowest states are too close to rank with confidence.", "The gap depends on the order: in r²SCAN and on the same k-points, another state, with a net moment of 0.5 μB per formula unit, has a gap that is 0.11 eV narrower.", "The ground state's band edges weren't searched for again with spin–orbit coupling, so its gap with that may be too wide.", "Without a U, the gap in r²SCAN of a compound with moments on an open d shell can be several times too narrow."]}, "run_times": {"this_property": ["r²SCAN single point, 246 runs (spin-polarised): from 2.1 min (36 atoms, 96 k-points) to 17 min (72 atoms, 48 k-points) on 16 vCPUs, summing to 34 h.", "PBEsol+U single point, 2 runs (36 atoms, 18 k-points, spin-polarised): 83 s to 1.9 min each on 4 vCPUs (Intel Xeon).", "PBEsol+U single point (36 atoms, 72 k-points, spin-polarised): 80 s on 16 vCPUs (Intel Xeon).", "PBEsol+U search for the lowest filling of the orbitals (36 atoms, 9 k-points, spin-polarised, light settings): 13 min on 4 vCPUs (Intel Xeon).", "PBEsol+U relaxation (36 atoms, 18 k-points, spin-polarised, 7 steps): 86 s on 16 vCPUs (Intel Xeon).", "PBEsol+U single point with band energies, 3 runs (36 atoms, 72 k-points, spin-polarised): from 1.7 min (bands at 22 k-points) to 2.2 min (bands at 56 k-points) on 16 vCPUs (Intel Xeon), summing to 5.9 min.", "PBEsol+U DFPT permittivity and Born charges with their ground state (36 atoms, 48 k-points, further k-points of its own for the field's response, spin-polarised): 22 min on 16 vCPUs (Intel Xeon).", "phonopy, phonon spectrum and thermal properties from given force constants (36 atoms): 12 s on 4 vCPUs (AMD EPYC).", "phonopy, phonon density of states from given force constants (36 atoms): 6 s on 4 vCPUs (AMD EPYC).", "phonopy, phonon dispersion from given force constants (36 atoms): 3 s on 4 vCPUs (AMD EPYC).", "Together these used 559 vCPU-hours."]}}